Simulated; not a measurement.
{"series": "Adsorption of Si2Cl6 on the bare nonpolar faces of hexagonal semiconductors", "what_changes": "the compound", "about": "These values are gathered from the members' own records, and the series may have further members that aren't given here. A pair of members is compared in the methods that have both. The methods disagree on it if two put it in opposite orders, each by more than any stated margin, and it's otherwise too close to tell if one is within that margin. Signs are counted likewise. A percentage is null where the mean size is within the margin. Agreement between methods doesn't show that they're right.", "quantities": [{"quantity": "adsorption energy, in eV", "methods_and_checks": ["Plane-wave PAW DFT, with one adsorbate in a periodic slab's cell. A learned potential proposed the poses, r²SCAN+rVV10 relaxed the best, and the other functionals took its lowest structure, which they relaxed again on metals and left as it was elsewhere, so another form may be lower in them. Each value is for the lowest structure found in which the adsorbate stays whole, counted from the clean slab and the free adsorbate, and is negative for binding. A member that reacted in every start, or in effect in its lowest structure, is missing. Reactions weren't searched for and no barrier was calculated, so a member with no remark on a lower product may be only metastable too. Members can also differ in their cell, as each one's coverage shows, and unlike surfaces in their slab's thickness and in how fully they're ended."], "members": [{"member": "bare AlN(10-10)", "note": "1.1 per nm²; Cl bonded to the surface's Al at 2.47 Å; the search also met a lower product of a reaction, at -6.41 eV in r²SCAN+rVV10; its class is unchecked against measurements", "r²SCAN+rVV10": -1.13, "rev-vdW-DF2": -0.99, "RPBE-D3": -0.99, "HSE06-D3": -1.49, "ωB97M-V": -1.26}, {"member": "bare GaN(10-10)", "note": "1.0 per nm²; Si bonded to the surface's N at 1.76 Å, with 1 Si–Cl bond much stretched; the search also met a lower product of a reaction, at -5.22 eV in r²SCAN+rVV10; its class is unchecked against measurements; its own record has a doubt", "r²SCAN+rVV10": -2.47, "rev-vdW-DF2": -2.14, "RPBE-D3": -2.0, "HSE06-D3": -2.9, "ωB97M-V": -2.71}, {"member": "bare wurtzite ZnO(10-10)", "note": "0.7 per nm²; Si bonded to the surface's O at 1.67 Å; the search also met a lower product of a reaction, at -3.90 eV in r²SCAN+rVV10; its class is unchecked against measurements", "r²SCAN+rVV10": -2.27, "rev-vdW-DF2": -1.89, "RPBE-D3": -1.93, "HSE06-D3": -2.5, "ωB97M-V": -2.41}], "agreement": {"margin": 0.05, "all methods": {"on_each_member's_sign": {"agree": 3, "disagree": 0}, "on_each_pair's_order": {"agree": 3, "disagree": 0}}, "rev-vdW-DF2 against r²SCAN+rVV10": {"on_each_member's_sign": {"agree": 3, "disagree": 0}, "on_each_pair's_order": {"agree": 3, "disagree": 0}, "mean_difference": 0.283, "mean_absolute_difference_as_percent_of_the_mean_size": 14.5, "mean_absolute_difference_in_changes_between_members_as_percent_of_their_mean_size": 17.9}, "RPBE-D3 against r²SCAN+rVV10": {"on_each_member's_sign": {"agree": 3, "disagree": 0}, "on_each_pair's_order": {"agree": 3, "disagree": 0}, "mean_difference": 0.317, "mean_absolute_difference_as_percent_of_the_mean_size": 16.2, "mean_absolute_difference_in_changes_between_members_as_percent_of_their_mean_size": 24.6}, "HSE06-D3 against r²SCAN+rVV10": {"on_each_member's_sign": {"agree": 3, "disagree": 0}, "on_each_pair's_order": {"agree": 3, "disagree": 0}, "mean_difference": -0.34, "mean_absolute_difference_as_percent_of_the_mean_size": 17.4, "mean_absolute_difference_in_changes_between_members_as_percent_of_their_mean_size": 14.9}, "ωB97M-V against r²SCAN+rVV10": {"on_each_member's_sign": {"agree": 3, "disagree": 0}, "on_each_pair's_order": {"agree": 3, "disagree": 0}, "mean_difference": -0.17, "mean_absolute_difference_as_percent_of_the_mean_size": 8.7, "mean_absolute_difference_in_changes_between_members_as_percent_of_their_mean_size": 8.2}}}]}